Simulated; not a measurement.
{"series": "Selective deposition: each precursor on a layer of aniline on bare W(110)", "what_changes": "the precursor", "about": "These values are gathered from the members' own records, and the series may have further members that aren't given here. A pair of members is compared in the methods that have both. The methods disagree on it if two put it in opposite orders, each by more than any stated margin, and it's otherwise too close to tell if one is within that margin. Signs are counted likewise. A percentage is null where the mean size is within the margin. Agreement between methods doesn't show that they're right.", "quantities": [{"quantity": "the whole precursor's adsorption energy on the full layer, in eV", "methods_and_checks": ["Plane-wave PAW DFT on slabs in the DFT code. Learned potentials proposed the structures, r²SCAN+rVV10 converged them, and any other method is a single point on those. Energies have no zero-point terms. Each member has the fastest of its searched reactions, by transition-state theory at 250 °C and 10 Pa, so the sort can change along the series. A product can fall back until its by-product leaves, or until a further step uses it up, which is assumed to take a second. An H atom that splits off an arriving molecule on a metal is assumed not to return. The layer is one packing in a small periodic cell, on an ideal slab, and a missing molecule repeats in every cell. A real layer has a range of gaps, and boundaries and dirt, and can spread aside to make room. A co-reactant can also change it, as by hydrolysing a silane's remaining ligands. So these numbers don't say whether a real film grows. No barrier in a layer has been checked against a measurement. Forty cases on layers were searched again, from another seed and with twice the effort. In r²SCAN+rVV10, 76 bound states moved by 0.06 eV on average (5% of the binding), and three were lower by 0.2 to 0.9 eV. 126 reactions' tops moved by 0.15 eV (13% of their mean distance from the gas's level): 12 were lower by 0.2 to 1.3 eV, and 14 higher by 0.2 to 1.0. So the fastest rate at 250 °C moved over a hundredfold on 17 of 75 faces. Both searches share their potentials and their rules for sites, and can miss the same path. These are calculated steps on ideal slabs, and no forecast of whether or where a film grows, even where the methods agree. A rule that we built on such steps called 22 of 50 published cases of selective deposition rightly (44%), where always saying “no selectivity” gets 25."], "members": [{"member": "Al(iBu)₃ [triisobutylaluminium]", "r²SCAN+rVV10": -1.46, "rev-vdW-DF2": -1.18, "optB88-vdW": -1.54}, {"member": "AlCl₃ [aluminium trichloride]", "r²SCAN+rVV10": -1.88, "rev-vdW-DF2": -1.59, "optB88-vdW": -1.74}, {"member": "AlEt₃ [triethylaluminium]", "r²SCAN+rVV10": -1.42, "rev-vdW-DF2": -1.13, "optB88-vdW": -1.38}, {"member": "AlMe₂(OiPr) [isopropoxodimethylaluminium]", "r²SCAN+rVV10": -1.36, "rev-vdW-DF2": -1.06, "optB88-vdW": -1.31}, {"member": "AlMe₃ [trimethylaluminium]", "r²SCAN+rVV10": -1.16, "rev-vdW-DF2": -0.93, "optB88-vdW": -1.1}, {"member": "Hf(MeCp)₂Me₂ [dimethylbis(methylcyclopentadienyl)hafnium]", "r²SCAN+rVV10": -0.88, "rev-vdW-DF2": -0.75, "optB88-vdW": -1.03}, {"member": "Hf(NEtMe)₄ [tetrakis(ethylmethylamido)hafnium]", "r²SCAN+rVV10": -1.03, "rev-vdW-DF2": -0.88, "optB88-vdW": -1.23}, {"member": "Hf(NMe₂)₄ [tetrakis(dimethylamido)hafnium]", "r²SCAN+rVV10": -0.97, "rev-vdW-DF2": -0.82, "optB88-vdW": -1.12}, {"member": "Hf(NO₃)₄ [tetrakis(nitrato)hafnium]", "note": "It's held by a transfer of charge, with no bond, and so this depends on its coverage.", "r²SCAN+rVV10": -1.22, "rev-vdW-DF2": -1.12, "optB88-vdW": -1.43}, {"member": "HfCp(NMe₂)₃ [(cyclopentadienyl)tris(dimethylamido)hafnium]", "r²SCAN+rVV10": -0.97, "rev-vdW-DF2": -0.82, "optB88-vdW": -1.12}, {"member": "HfCp(OMe)₃ [(cyclopentadienyl)trimethoxohafnium]", "r²SCAN+rVV10": -0.92, "rev-vdW-DF2": -0.76, "optB88-vdW": -1.04}, {"member": "HfCpCl₃ [trichloro(cyclopentadienyl)hafnium]", "r²SCAN+rVV10": -0.77, "rev-vdW-DF2": -0.66, "optB88-vdW": -0.86}, {"member": "HfI₄ [hafnium tetraiodide]", "r²SCAN+rVV10": -1.05, "rev-vdW-DF2": -0.75, "optB88-vdW": -1.04}, {"member": "LaCp₃ [tris(cyclopentadienyl)lanthanum]", "r²SCAN+rVV10": -1.23, "rev-vdW-DF2": -0.99, "optB88-vdW": -1.34}, {"member": "Mo(MeCp)(CO)₂(NO) [dicarbonyl(methylcyclopentadienyl)(nitrosyl)molybdenum]", "r²SCAN+rVV10": -0.89, "rev-vdW-DF2": -0.75, "optB88-vdW": -0.98}, {"member": "Mo(NMe₂)₄ [tetrakis(dimethylamido)molybdenum]", "r²SCAN+rVV10": -0.81, "rev-vdW-DF2": -0.71, "optB88-vdW": -0.99}, {"member": "Mo(NtBu)₂(NMe₂)₂ [bis(tert-butylimido)bis(dimethylamido)molybdenum]", "r²SCAN+rVV10": -1.08, "rev-vdW-DF2": -0.91, "optB88-vdW": -1.28}, {"member": "Mo(PhEt)₂ [bis(ethylbenzene)molybdenum]", "r²SCAN+rVV10": -0.99, "rev-vdW-DF2": -0.85, "optB88-vdW": -1.17}, {"member": "MoCl₅ [molybdenum pentachloride]", "r²SCAN+rVV10": -3.64, "rev-vdW-DF2": -3.38, "optB88-vdW": -3.86}, {"member": "MoCp₂H₂ [bis(cyclopentadienyl)dihydridomolybdenum]", "r²SCAN+rVV10": -0.91, "rev-vdW-DF2": -0.79, "optB88-vdW": -1.0}, {"member": "MoF₆ [molybdenum hexafluoride]", "r²SCAN+rVV10": -2.54, "rev-vdW-DF2": -1.82, "optB88-vdW": -2.14}, {"member": "MoOCl₄ [tetrachlorooxomolybdenum]", "r²SCAN+rVV10": -3.51, "rev-vdW-DF2": -2.8, "optB88-vdW": -3.03}, {"member": "MoOF₄ [tetrafluorooxomolybdenum]", "r²SCAN+rVV10": -3.04, "rev-vdW-DF2": -2.35, "optB88-vdW": -2.54}, {"member": "MoO₂(acac)₂ [bis(acetylacetonato)dioxomolybdenum]", "r²SCAN+rVV10": -3.11, "rev-vdW-DF2": -2.28, "optB88-vdW": -2.66}, {"member": "MoO₂Br₂ [dibromodioxomolybdenum]", "r²SCAN+rVV10": -2.02, "rev-vdW-DF2": -1.49, "optB88-vdW": -1.64}, {"member": "MoO₂Cl₂ [dichlorodioxomolybdenum]", "r²SCAN+rVV10": -2.98, "rev-vdW-DF2": -2.43, "optB88-vdW": -2.46}, {"member": "Ru(tmm)(CO)₃ [tricarbonyl(trimethylenemethane)ruthenium]", "r²SCAN+rVV10": -0.72, "rev-vdW-DF2": -0.61, "optB88-vdW": -0.81}, {"member": "Si(OH)(OtBu)₃ [tris(tert-butoxy)(hydroxy)silane]", "r²SCAN+rVV10": -1.13, "rev-vdW-DF2": -0.95, "optB88-vdW": -1.31}, {"member": "SiH(NMe₂)₃ [tris(dimethylamino)silane]", "r²SCAN+rVV10": -0.84, "rev-vdW-DF2": -0.73, "optB88-vdW": -0.99}, {"member": "SiH₂(NEt₂)₂ [bis(diethylamino)silane]", "r²SCAN+rVV10": -0.87, "rev-vdW-DF2": -0.76, "optB88-vdW": -1.03}, {"member": "SiH₂I₂ [diiodosilane]", "r²SCAN+rVV10": -0.66, "rev-vdW-DF2": -0.59, "optB88-vdW": -0.74}, {"member": "SiH₃(NiPr₂) [(diisopropylamino)silane]", "r²SCAN+rVV10": -1.81, "rev-vdW-DF2": -1.5, "optB88-vdW": -1.53}, {"member": "Si₂Cl₆ [hexachlorodisilane]", "rev-vdW-DF2": -0.62, "optB88-vdW": -0.84}, {"member": "Ta(NMe₂)₅ [pentakis(dimethylamido)tantalum]", "r²SCAN+rVV10": -1.03, "rev-vdW-DF2": -0.89, "optB88-vdW": -1.22}, {"member": "Ta(NtBu)(NMe₂)₃ [(tert-butylimido)tris(dimethylamido)tantalum]", "r²SCAN+rVV10": -1.02, "rev-vdW-DF2": -0.84, "optB88-vdW": -1.18}, {"member": "TaCl₅ [tantalum pentachloride]", "r²SCAN+rVV10": -1.31, "rev-vdW-DF2": -1.05, "optB88-vdW": -1.23}, {"member": "W(CO)₆ [hexacarbonyltungsten]", "r²SCAN+rVV10": -0.63, "rev-vdW-DF2": -0.5, "optB88-vdW": -0.71}, {"member": "WCl₅ [tungsten pentachloride]", "note": "It's held by a transfer of charge, with no bond, and so this depends on its coverage.", "r²SCAN+rVV10": -1.73, "rev-vdW-DF2": -1.41, "optB88-vdW": -1.64}, {"member": "WF₆ [tungsten hexafluoride]", "note": "It's held by a transfer of charge, with no bond, and so this depends on its coverage.", "r²SCAN+rVV10": -1.2, "rev-vdW-DF2": -0.99, "optB88-vdW": -1.21}, {"member": "WOCl₄ [tetrachlorooxotungsten]", "note": "It's held by a transfer of charge, with no bond, and so this depends on its coverage.", "r²SCAN+rVV10": -2.01, "rev-vdW-DF2": -1.64, "optB88-vdW": -1.89}, {"member": "Y(MeCp)₃ [tris(methylcyclopentadienyl)yttrium]", "r²SCAN+rVV10": -1.09, "rev-vdW-DF2": -0.89, "optB88-vdW": -1.23}, {"member": "Zr(NMe₂)₄ [tetrakis(dimethylamido)zirconium]", "r²SCAN+rVV10": -1.01, "rev-vdW-DF2": -0.85, "optB88-vdW": -1.17}, {"member": "ZrCl₄ [zirconium tetrachloride]", "r²SCAN+rVV10": -0.8, "rev-vdW-DF2": -0.63, "optB88-vdW": -0.8}, {"member": "ZrCp(NMe₂)₃ [(cyclopentadienyl)tris(dimethylamido)zirconium]", "r²SCAN+rVV10": -1.03, "rev-vdW-DF2": -0.89, "optB88-vdW": -1.19}]}, {"quantity": "the energy of the fastest reaction's top on the full layer, from the reactants, in eV"}, {"quantity": "the whole precursor's adsorption energy on the layer with one molecule missing, in eV", "methods_and_checks": ["Plane-wave PAW DFT on slabs in the DFT code. Learned potentials proposed the structures, r²SCAN+rVV10 converged them, and any other method is a single point on those. Energies have no zero-point terms. Each member has the fastest of its searched reactions, by transition-state theory at 250 °C and 10 Pa, so the sort can change along the series. A product can fall back until its by-product leaves, or until a further step uses it up, which is assumed to take a second. An H atom that splits off an arriving molecule on a metal is assumed not to return. The layer is one packing in a small periodic cell, on an ideal slab, and a missing molecule repeats in every cell. A real layer has a range of gaps, and boundaries and dirt, and can spread aside to make room. A co-reactant can also change it, as by hydrolysing a silane's remaining ligands. So these numbers don't say whether a real film grows. No barrier in a layer has been checked against a measurement. Forty cases on layers were searched again, from another seed and with twice the effort. In r²SCAN+rVV10, 76 bound states moved by 0.06 eV on average (5% of the binding), and three were lower by 0.2 to 0.9 eV. 126 reactions' tops moved by 0.15 eV (13% of their mean distance from the gas's level): 12 were lower by 0.2 to 1.3 eV, and 14 higher by 0.2 to 1.0. So the fastest rate at 250 °C moved over a hundredfold on 17 of 75 faces. Both searches share their potentials and their rules for sites, and can miss the same path. These are calculated steps on ideal slabs, and no forecast of whether or where a film grows, even where the methods agree. A rule that we built on such steps called 22 of 50 published cases of selective deposition rightly (44%), where always saying “no selectivity” gets 25."], "members": [{"member": "Al(iBu)₃ [triisobutylaluminium]", "r²SCAN+rVV10": -1.88, "rev-vdW-DF2": -1.56, "optB88-vdW": -1.82}, {"member": "AlCl₃ [aluminium trichloride]", "r²SCAN+rVV10": -3.33, "rev-vdW-DF2": -3.07, "optB88-vdW": -3.1}, {"member": "AlEt₃ [triethylaluminium]", "r²SCAN+rVV10": -2.11, "rev-vdW-DF2": -1.71, "optB88-vdW": -1.74}, {"member": "AlMe₂(OiPr) [isopropoxodimethylaluminium]", "r²SCAN+rVV10": -2.18, "rev-vdW-DF2": -1.78, "optB88-vdW": -1.87}, {"member": "AlMe₃ [trimethylaluminium]", "r²SCAN+rVV10": -2.08, "rev-vdW-DF2": -1.74, "optB88-vdW": -1.72}, {"member": "Hf(MeCp)₂Me₂ [dimethylbis(methylcyclopentadienyl)hafnium]", "r²SCAN+rVV10": -1.19, "rev-vdW-DF2": -1.01, "optB88-vdW": -1.27}, {"member": "Hf(NEtMe)₄ [tetrakis(ethylmethylamido)hafnium]", "r²SCAN+rVV10": -1.23, "rev-vdW-DF2": -1.06, "optB88-vdW": -1.4}, {"member": "Hf(NMe₂)₄ [tetrakis(dimethylamido)hafnium]", "r²SCAN+rVV10": -1.08, "rev-vdW-DF2": -0.88, "optB88-vdW": -1.17}, {"member": "Hf(NO₃)₄ [tetrakis(nitrato)hafnium]", "note": "No sound bound state of the whole precursor was found, but a pose reacted as DFT relaxed it."}, {"member": "HfCp(NMe₂)₃ [(cyclopentadienyl)tris(dimethylamido)hafnium]", "r²SCAN+rVV10": -1.18, "rev-vdW-DF2": -1.01, "optB88-vdW": -1.27}, {"member": "HfCp(OMe)₃ [(cyclopentadienyl)trimethoxohafnium]", "r²SCAN+rVV10": -1.13, "rev-vdW-DF2": -0.86, "optB88-vdW": -0.92}, {"member": "HfCpCl₃ [trichloro(cyclopentadienyl)hafnium]", "r²SCAN+rVV10": -1.86, "rev-vdW-DF2": -1.53, "optB88-vdW": -1.52}, {"member": "HfI₄ [hafnium tetraiodide]", "r²SCAN+rVV10": -2.75, "rev-vdW-DF2": -2.34, "optB88-vdW": -2.25}, {"member": "LaCp₃ [tris(cyclopentadienyl)lanthanum]", "r²SCAN+rVV10": -1.95, "rev-vdW-DF2": -1.67, "optB88-vdW": -1.59}, {"member": "Mo(MeCp)(CO)₂(NO) [dicarbonyl(methylcyclopentadienyl)(nitrosyl)molybdenum]", "r²SCAN+rVV10": -1.2, "rev-vdW-DF2": -0.91, "optB88-vdW": -1.17}, {"member": "Mo(NMe₂)₄ [tetrakis(dimethylamido)molybdenum]", "r²SCAN+rVV10": -0.94, "rev-vdW-DF2": -0.83, "optB88-vdW": -1.07}, {"member": "Mo(NtBu)₂(NMe₂)₂ [bis(tert-butylimido)bis(dimethylamido)molybdenum]", "r²SCAN+rVV10": -1.25, "rev-vdW-DF2": -1.04, "optB88-vdW": -1.36}, {"member": "Mo(PhEt)₂ [bis(ethylbenzene)molybdenum]", "r²SCAN+rVV10": -1.06, "rev-vdW-DF2": -0.91, "optB88-vdW": -1.2}, {"member": "MoCl₅ [molybdenum pentachloride]", "r²SCAN+rVV10": -5.21, "rev-vdW-DF2": -4.66, "optB88-vdW": -4.56}, {"member": "MoCp₂H₂ [bis(cyclopentadienyl)dihydridomolybdenum]", "r²SCAN+rVV10": -1.76, "rev-vdW-DF2": -1.49, "optB88-vdW": -1.56}, {"member": "MoF₆ [molybdenum hexafluoride]", "r²SCAN+rVV10": -4.85, "rev-vdW-DF2": -4.02, "optB88-vdW": -4.27}, {"member": "MoOCl₄ [tetrachlorooxomolybdenum]", "r²SCAN+rVV10": -6.29, "rev-vdW-DF2": -5.51, "optB88-vdW": -5.51}, {"member": "MoOF₄ [tetrafluorooxomolybdenum]", "r²SCAN+rVV10": -4.45, "rev-vdW-DF2": -3.85, "optB88-vdW": -3.98}, {"member": "MoO₂(acac)₂ [bis(acetylacetonato)dioxomolybdenum]", "r²SCAN+rVV10": -4.92, "rev-vdW-DF2": -4.32, "optB88-vdW": -4.53}, {"member": "MoO₂Br₂ [dibromodioxomolybdenum]", "r²SCAN+rVV10": -5.87, "rev-vdW-DF2": -5.27, "optB88-vdW": -5.31}, {"member": "MoO₂Cl₂ [dichlorodioxomolybdenum]", "r²SCAN+rVV10": -5.73, "rev-vdW-DF2": -5.16, "optB88-vdW": -5.2}, {"member": "Ru(tmm)(CO)₃ [tricarbonyl(trimethylenemethane)ruthenium]", "r²SCAN+rVV10": -3.24, "rev-vdW-DF2": -2.69, "optB88-vdW": -2.5}, {"member": "Si(OH)(OtBu)₃ [tris(tert-butoxy)(hydroxy)silane]", "r²SCAN+rVV10": -1.57, "rev-vdW-DF2": -1.34, "optB88-vdW": -1.7}, {"member": "SiH(NMe₂)₃ [tris(dimethylamino)silane]", "r²SCAN+rVV10": -1.11, "rev-vdW-DF2": -0.93, "optB88-vdW": -1.18}, {"member": "SiH₂(NEt₂)₂ [bis(diethylamino)silane]", "r²SCAN+rVV10": -2.65, "rev-vdW-DF2": -2.07, "optB88-vdW": -2.01}, {"member": "SiH₂I₂ [diiodosilane]", "r²SCAN+rVV10": -3.94, "rev-vdW-DF2": -3.53, "optB88-vdW": -3.39}, {"member": "SiH₃(NiPr₂) [(diisopropylamino)silane]", "r²SCAN+rVV10": -3.86, "rev-vdW-DF2": -3.33, "optB88-vdW": -3.24}, {"member": "Si₂Cl₆ [hexachlorodisilane]", "r²SCAN+rVV10": -0.81, "rev-vdW-DF2": -0.7, "optB88-vdW": -0.91}, {"member": "Ta(NMe₂)₅ [pentakis(dimethylamido)tantalum]", "r²SCAN+rVV10": -1.13, "rev-vdW-DF2": -0.94, "optB88-vdW": -1.24}, {"member": "Ta(NtBu)(NMe₂)₃ [(tert-butylimido)tris(dimethylamido)tantalum]", "r²SCAN+rVV10": -1.2, "rev-vdW-DF2": -1.01, "optB88-vdW": -1.31}, {"member": "TaCl₅ [tantalum pentachloride]", "r²SCAN+rVV10": -3.8, "rev-vdW-DF2": -3.35, "optB88-vdW": -3.29}, {"member": "W(CO)₆ [hexacarbonyltungsten]", "r²SCAN+rVV10": -0.63, "rev-vdW-DF2": -0.49, "optB88-vdW": -0.68}, {"member": "WCl₅ [tungsten pentachloride]", "r²SCAN+rVV10": -5.02, "rev-vdW-DF2": -4.63, "optB88-vdW": -4.54}, {"member": "WF₆ [tungsten hexafluoride]", "r²SCAN+rVV10": -3.43, "rev-vdW-DF2": -2.88, "optB88-vdW": -3.04}, {"member": "WOCl₄ [tetrachlorooxotungsten]", "r²SCAN+rVV10": -5.06, "rev-vdW-DF2": -4.47, "optB88-vdW": -4.48}, {"member": "Y(MeCp)₃ [tris(methylcyclopentadienyl)yttrium]", "r²SCAN+rVV10": -1.62, "rev-vdW-DF2": -1.32, "optB88-vdW": -1.4}, {"member": "Zr(NMe₂)₄ [tetrakis(dimethylamido)zirconium]", "r²SCAN+rVV10": -1.04, "rev-vdW-DF2": -0.86, "optB88-vdW": -1.13}, {"member": "ZrCl₄ [zirconium tetrachloride]", "r²SCAN+rVV10": -3.05, "rev-vdW-DF2": -2.68, "optB88-vdW": -2.73}, {"member": "ZrCp(NMe₂)₃ [(cyclopentadienyl)tris(dimethylamido)zirconium]", "r²SCAN+rVV10": -1.77, "rev-vdW-DF2": -1.45, "optB88-vdW": -1.43}]}, {"quantity": "the energy of the fastest reaction's top on the layer with one molecule missing, from the reactants, in eV"}]}